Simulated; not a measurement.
{"film": "amorphous In–Ga–Zn oxide (In:Ga:Zn = 2:1:3)", "defect": "an oxygen vacancy", "series": "Oxygen vacancies in amorphous In–Ga–Zn oxide (In:Ga:Zn = 2:1:3), from site to site", "method": "Plane-wave PAW DFT in our DFT code, at the one k-point (¼, ¼, ¼) and at the film's own fixed lattice. r²SCAN found the structures, with the middle of a smooth cutoff at 330 eV in the searches and then at 540 eV. HSE06, DD-PBE0 and HISS are single points at those structures, at 510 eV. DD-PBE0 has 1/ε∞ = 0.26 of exact exchange, by the film's calculated ε∞, and HISS is a double range-separated hybrid. An even number of electrons was relaxed without spin, and then tested for a lower magnetic state in r²SCAN, but in the hybrids only at saddles with a narrow gap. \"HSE06, relaxed\" is no single point, but has each structure converged again in HSE06. At each charge DFT relaxed starting structures about the site, and for a full shell that stayed there a learned potential proposed more. The lowest form at the site was taken, which needn't be the lowest in the cell. Where hops were searched, it then settled, step by step, into any lower minimum that it reaches with its electrons kept, either over less than 0.2 eV or, if that minimum is no hop away, by a way no higher than its lowest hop. Values are for the settled form unless they say otherwise. A vacancy lies at that O site of the perfect film which is left over when all O are matched to those by the least movement, so it can move while trapped electrons stay on some of the same metals. An ionised one often settles at another site, and its main level then includes that move. Annealing, which wasn't done, would let an ionised one find lower sites and the glass close up further about it, and so raise its levels. A hop moves an O or H by over 1.5 Å to another site, or changes what an H is bonded to. It keeps any trapped electrons at every minimum and saddle on its way, and in r²SCAN has a barrier back of at least 0.15 eV. Its barrier is r²SCAN's highest saddle over the start, with no zero-point energy or correction for images. Where it has several, those within 0.1 eV of that one were tested too, and some lower ones, as where its prefactor is large. Its rate adds the waiting time over any of them that lengthens the wait by a quarter or more in some method. An untested one may still be the slowest. A rate is along that one way, and counts no time in any minimum but the start. A hop's end may fall further. A single hop may be undone, so these aren't the activation energies of diffusion. Climbing-image nudged elastic bands (NEBs) ran towards the likeliest neighbouring minima. A saddle was sought at each hump, and any that converged was relaxed down both sides, until saddles, or NEBs with no hump, joined the two ends, or a few rounds had run. The lowest hops found are given, with each sort of end in turn. Rates are from harmonic transition-state theory with quantum modes and no thermal expansion, times Skodje and Truhlar's tunnelling factor for a parabolic barrier. A prefactor is one saddle's rate divided by exp(−barrier/kT), so it includes the zero-point energy, which the barrier leaves out. Every method's rate has r²SCAN's prefactor, in which any other mode within 15 cm⁻¹ of zero counts as 15. The modes are the whole cell's, at the lower cutoff. Structures and charges are r²SCAN's. In, Ga and Zn count as bonded to O within 2.65, 2.35 and 2.5 Å, and to H within 2.45, 2.2 and 2.25. A bond to O is broken or made if it passes that by 0.15 Å on both sides. Coordinates are in Å from the O, the vacant site, the H or the middle of two H.", "film's_making": "The film is modelled by 7 cubic, periodic and stoichiometric cells of 162 atoms, with no surface and no hydrogen of their own. A learned potential cooled each from a melt, at 10 K/ps from 1,900 to 700 K, at no pressure. 3 more of this film's cells were dropped for beginning to crystallise. r²SCAN relaxed the cells to zero pressure, though a cube keeps a shear stress of about 1 GPa, and aged them: it put a vacancy (neutral, and +2) or a proton at each O, or a hydride beside each metal atom, relaxed, undid that and relaxed again, and kept any form that was over 0.04 eV lower with no O–O or metal–metal bond. A wider search can still find lower ones. A sputtered or ALD film isn't made so, and its structure may differ.", "known_errors": "At 34 sites r²SCAN's search was repeated with twice the effort and another seed. Of their 50 lowest barriers, 37 stayed within 0.05 eV. The rest moved by a median of 24%, and three several-fold, mostly as the defect began in another form. At the full cutoff and with opposite finite differences, 12 hops' r²SCAN prefactors moved by 0.08 of a decade (root mean square; 20%), but the harmonic approximation itself wasn't tested. Converged again in cells eight times as large, in r²SCAN at the lower cutoff, 61 barriers moved by 0.10 eV (root mean square; 12% of their mean), and most where the defect rearranges the film widely. Nine more had saddles whose filled level lay over r²SCAN's conduction edge or within 0.3 eV of it, and at least four of those ionised. Even with their electrons kept at the defect, the nine fell by 25% on average (17% in HSE06 at those structures), and two by over 75%. At the same structures, 31 r²SCAN barriers differed in VASP by 0.05 eV (root mean square; 6%). Against the RPA at the same structures, 36 barriers of defects with H were on average 12% lower in r²SCAN, and 7 to 8% in HSE06 and DD-PBE0, while HISS's scattered by 12%. For 24 of bare vacancies, the root mean square difference was 5% in HSE06 and DD-PBE0, 10% in r²SCAN and 14% in HISS. ", "lab_check": "We found no measured barrier or rate that is known to be this defect's, so these values are unchecked. Models of films' anneals and transistors' drift that were built on like calculations have missed their tests against measurements.", "cell": {"atoms": "In24 Ga12 Zn36 O90", "side_Å": 12.76, "film's_density_g/cm³": 6.06}, "site": "cell 7, site 115 (In2Zn), an O that was chosen at random, apart from its cell's others", "charges": [{"charge": "+2", "start": {"vacant_O_site_in_the_perfect_film": {"its_metals_(and_how_many_O_each_has)": "Zn at 2.06 Å (5 O), In at 2.09 Å (5 O), In at 2.17 Å (5 O)", "Bader_charge_e": -1.29, "electron's_potential_energy_over_the_mean_at_O_eV": 0.14}}, "search": "14 relaxations at neighbouring places, 27 NEBs and 25 saddles", "hops": [{"hop": "the vacancy moves", "saddles_on_the_way": 1, "film's_change": {"furthest_move": "O by 1.99 Å", "move_over_0.5_Å": "3 O and 1 Zn", "bonds_broken": "1 Ga–O and 1 Zn–O", "bonds_made": "1 In–O and 3 Zn–O"}, "saddle": {"its_unstable_mode_moves_most": "O", "moving_O's_metals": "In at 1.96 Å (4 O), Zn at 2.07 Å (5 O), In at 2.08 Å (5 O)", "atoms_within_3.5_Å_of_the_moving_O_xyz": "O 0.00 0.00 0.00; In 1.63 0.73 -0.80; Zn -0.81 -1.70 -0.87; In -0.94 -0.33 1.82; O -2.38 -0.54 -0.62; Zn -2.01 1.33 -1.02; O -1.02 -2.40 1.07; O 0.89 -2.09 -1.84; O -0.40 1.59 2.51; O 1.84 2.39 0.49; Zn -0.02 2.96 1.27; O 1.43 1.71 -2.61; O -1.13 3.24 -0.27", "imaginary_wavenumber_cm⁻¹": 78}, "end": {"metals_about_the_emptied_site": "In2Zn2"}, "end_over_the_start_eV": {"r²SCAN": -0.21, "HSE06": -0.21, "DD-PBE0": -0.2, "HISS": -0.18, "HSE06, relaxed": -0.21}, "barrier_eV": {"r²SCAN": 0.27, "HSE06": 0.21, "DD-PBE0": 0.2, "HISS": 0.09, "HSE06, relaxed": 0.22}, "barrier's_range_across_methods": {"eV": 0.18, "percent_of_their_mean": 90}, "zero-point_change_eV": 0.03, "rates": {"100 °C": {"prefactor_THz": 1.1, "log10_of_the_rate_per_second": {"r²SCAN": 8.4, "HSE06": 9.2, "DD-PBE0": 9.3, "HISS": 10.8, "HSE06, relaxed": 9.1}, "range_in_decades": 2.4}, "250 °C": {"prefactor_THz": 1.4, "log10_of_the_rate_per_second": {"r²SCAN": 9.5, "HSE06": 10.1, "DD-PBE0": 10.2, "HISS": 11.2, "HSE06, relaxed": 10.1}, "range_in_decades": 1.7}, "400 °C": {"prefactor_THz": 1.5, "log10_of_the_rate_per_second": {"r²SCAN": 10.1, "HSE06": 10.6, "DD-PBE0": 10.7, "HSE06, relaxed": 10.6}, "range_in_decades": 0.5}}, "notes": ["No rate is given where the highest saddle counted, with its zero-point energy, is under 2kT, or where it would pass kT/h, as the theory then fails."]}, {"hop": "the vacancy moves", "saddles_on_the_way": 1, "film's_change": {"furthest_move": "O by 2.29 Å", "move_over_0.5_Å": "5 O, 1 In and 1 Ga", "bonds_broken": "3 In–O and 1 Ga–O", "bonds_made": "1 In–O, 1 Ga–O and 3 Zn–O"}, "saddle": {"its_unstable_mode_moves_most": "O", "moving_O's_metals": "Zn at 1.96 Å (4 O), In at 2.08 Å (5 O), In at 2.28 Å (6 O)", "atoms_within_3.5_Å_of_the_moving_O_xyz": "O 0.00 0.00 0.00; Zn -0.58 -0.60 -1.77; In 1.86 0.90 0.20; In -0.82 0.32 2.10; Ga 0.01 -2.50 0.65; O -1.43 -1.77 1.49; O 1.27 0.93 2.27; O -1.04 -2.44 -1.17; O 0.82 -0.59 -3.11; O 1.39 -2.33 2.02; Zn -2.72 -2.07 -0.03; O -2.83 0.76 1.87; O 3.00 0.79 -1.56", "imaginary_wavenumber_cm⁻¹": 113}, "end": {"metals_about_the_emptied_site": "In2GaZn"}, "end_over_the_start_eV": {"r²SCAN": -0.1, "HSE06": -0.09, "DD-PBE0": -0.09, "HISS": -0.08}, "barrier_eV": {"r²SCAN": 0.44, "HSE06": 0.56, "DD-PBE0": 0.57, "HISS": 0.77, "HSE06, relaxed": 0.56}, "barrier's_range_across_methods": {"eV": 0.33, "percent_of_their_mean": 56}, "zero-point_change_eV": -0.06, "rates": {"100 °C": {"prefactor_THz": 26.0, "log10_of_the_rate_per_second": {"r²SCAN": 7.5, "HSE06": 5.8, "DD-PBE0": 5.7, "HISS": 3.1, "HSE06, relaxed": 5.8}, "range_in_decades": 4.4}, "250 °C": {"prefactor_THz": 21.0, "log10_of_the_rate_per_second": {"r²SCAN": 9.1, "HSE06": 7.9, "DD-PBE0": 7.8, "HISS": 5.9, "HSE06, relaxed": 7.9}, "range_in_decades": 3.1}, "400 °C": {"prefactor_THz": 19.0, "log10_of_the_rate_per_second": {"r²SCAN": 10.0, "HSE06": 9.1, "DD-PBE0": 9.0, "HISS": 7.5, "HSE06, relaxed": 9.1}, "range_in_decades": 2.4}}, "notes": ["At the end, relaxing in HSE06 led to another structure, with a move of 0.6 Å, so that has no value."]}, {"hop": "the vacancy moves", "saddles_on_the_way": 1, "at_the_highest": "a rearrangement on the way", "film's_change": {"furthest_move": "O by 2.51 Å", "move_over_0.5_Å": "2 O, 2 In and 1 Zn", "bonds_broken": "2 In–O and 1 Zn–O", "bonds_made": "2 In–O and 1 Zn–O"}, "saddle": {"its_unstable_mode_moves_most": "O", "moving_O's_metals": "In at 1.98 Å (5 O), In at 2.04 Å (5 O), In at 2.27 Å (6 O)", "atoms_within_3.5_Å_of_the_moving_O_xyz": "O 0.00 0.00 0.00; In 1.62 -0.89 0.71; In -1.31 0.23 -1.55; In 0.21 2.13 0.74; O -1.14 2.25 -0.86; O 1.82 1.10 1.90; Zn -2.28 -1.73 1.00; O -1.48 1.73 2.08; O 0.84 -1.82 2.36; O 1.13 -2.96 -0.31; O -1.30 -1.84 -2.31; O -3.23 0.34 -0.50", "imaginary_wavenumber_cm⁻¹": 84}, "end": {"metals_about_the_emptied_site": "In2Zn"}, "end_over_the_start_eV": {"r²SCAN": -0.02, "HSE06": 0.02, "DD-PBE0": 0.03, "HISS": 0.12, "HSE06, relaxed": 0.02}, "barrier_eV": {"r²SCAN": 0.63, "HSE06": 0.62, "DD-PBE0": 0.62, "HISS": 0.63, "HSE06, relaxed": 0.62}, "barrier's_range_across_methods": {"eV": 0.02, "percent_of_their_mean": 3}, "zero-point_change_eV": 0.0, "rates": {"100 °C": {"prefactor_THz": 3.2, "log10_of_the_rate_per_second": {"r²SCAN": 3.9, "HSE06": 4.2, "DD-PBE0": 4.1, "HISS": 4.1, "HSE06, relaxed": 4.1}, "range_in_decades": 0.2}, "250 °C": {"prefactor_THz": 3.4, "log10_of_the_rate_per_second": {"r²SCAN": 6.4, "HSE06": 6.6, "DD-PBE0": 6.6, "HISS": 6.5, "HSE06, relaxed": 6.5}, "range_in_decades": 0.2}, "400 °C": {"prefactor_THz": 3.4, "log10_of_the_rate_per_second": {"r²SCAN": 7.8, "HSE06": 7.9, "DD-PBE0": 7.9, "HISS": 7.9, "HSE06, relaxed": 7.9}, "range_in_decades": 0.1}}}]}, {"charge": "0", "start": {"vacant_O_site_in_the_perfect_film": {"its_metals_(and_how_many_O_each_has)": "Zn at 2.06 Å (5 O), In at 2.09 Å (5 O), In at 2.17 Å (5 O)", "Bader_charge_e": -1.29, "electron's_potential_energy_over_the_mean_at_O_eV": 0.14}, "trapped_electrons": {"of_the_highest_filled_level": "In with 4 O has 26% (and gains 0.81 e), In with 4 O has 7% (and gains 0.23 e)", "closest_of_those_metals": "In–In at 3.15 Å, against 3.53 in the perfect film"}}, "search": "15 relaxations at neighbouring places, 22 NEBs and 20 saddles", "ionising": "It can give electrons to the conduction band. In r²SCAN the lowest such way found has its top 0.72 eV over the start. That is only an upper bound, and has no rate, since the band lies well over its true edge at this k-point.", "hops": [{"hop": "the vacancy moves", "saddles_on_the_way": 2, "at_the_highest": "a rearrangement on the way", "film's_change": {"furthest_move": "O by 2.79 Å", "move_over_0.5_Å": "2 O", "bonds_broken": "1 Ga–O and 2 Zn–O", "bonds_made": "2 In–O and 1 Zn–O"}, "saddle": {"its_unstable_mode_moves_most": "O", "moving_O's_metals": "In at 1.98 Å (4 O), Zn at 2.03 Å (5 O), In at 2.08 Å (5 O)", "atoms_within_3.5_Å_of_the_moving_O_xyz": "O 0.00 0.00 0.00; In 1.28 1.23 -0.87; Zn -1.16 -1.30 -1.03; In -1.31 0.09 1.61; O -1.52 -2.01 0.90; O 0.48 -1.63 -2.17; O -2.67 -0.02 -0.72; Zn 1.73 -2.21 -0.55; O -0.77 2.03 2.30; O 1.44 2.94 0.32; Zn -2.55 1.85 -1.28", "imaginary_wavenumber_cm⁻¹": 73}, "end": {"trapped_electrons": {"of_the_highest_filled_level": "In with 4 O has 19% (and gains 0.63 e), In with 4 O has 9% (and gains 0.28 e)", "closest_of_those_metals": "In–In at 3.17 Å, against 3.46 in the perfect film"}, "metals_about_the_emptied_site": "In2Zn2"}, "end_over_the_start_eV": {"r²SCAN": -0.21, "HSE06": -0.1, "DD-PBE0": -0.08, "HISS": 0.09, "HSE06, relaxed": -0.18}, "barrier_eV": {"r²SCAN": 0.54, "HSE06": 0.55, "DD-PBE0": 0.56, "HISS": 0.57, "HSE06, relaxed": 0.55}, "barrier's_range_across_methods": {"eV": 0.03, "percent_of_their_mean": 6}, "zero-point_change_eV": 0.02, "other_saddles_that_slow_it": [{"over_r²SCAN's_highest_eV": {"r²SCAN": -0.05, "HSE06": 0.12, "DD-PBE0": 0.18, "HISS": 0.43}, "imaginary_wavenumber_cm⁻¹": 101, "zero-point_change_eV": -0.05, "prefactor_THz": {"100 °C": 65.0, "250 °C": 57.0, "400 °C": 53.0}}], "rates": {"100 °C": {"prefactor_THz": 1.9, "log10_of_the_rate_per_second": {"DD-PBE0": 3.7}}, "250 °C": {"prefactor_THz": 2.2, "log10_of_the_rate_per_second": {"DD-PBE0": 6.4}}, "400 °C": {"prefactor_THz": 2.3, "log10_of_the_rate_per_second": {"DD-PBE0": 7.9}}}, "notes": ["At the saddle, in r²SCAN, the highest filled level lies over the conduction edge or within 0.3 eV of it, so in a larger cell the band may take its electrons.", "At the end, in r²SCAN, the highest filled level lies over the conduction edge or within 0.3 eV of it, so in a larger cell the band may take its electrons.", "Its rates count the other saddle given too, while the barrier and the prefactor beside them are those of r²SCAN's highest alone. A height over it is from single points at both saddles, as the search left them, with spin tested only at a narrow gap.", "It has no rate in HSE06, HISS and relaxed HSE06, where at another of its saddles the highest filled level lies over the conduction edge or within 0.3 eV of it."]}]}], "note_on_the_runs": "A run of rough relaxations has up to four, with the time of all and the steps of the longest.", "run_times": ["rough r²SCAN relaxations of a search, in our DFT code, 8 runs (161 atoms): 203 to 875 s each on 4 vCPUs (AMD EPYC, Intel Xeon).", "rough r²SCAN bands, with their saddles and descents, in our DFT code, 49 runs (161 atoms): 228 to 7,574 s each on 4 vCPUs (AMD EPYC, Intel Xeon).", "r²SCAN saddle search and single point, in our DFT code, 5 runs (161 atoms): 174 to 920 s each on 8 vCPUs (AMD EPYC, Intel Xeon).", "single points in HSE06, DD-PBE0, HISS, with the search for lower states, in our DFT code, 8 runs (161 atoms): 40 to 106 s each on one H100.", "HSE06 saddle search and single point, in our DFT code, 4 runs (161 atoms): 32 to 40 s each on one H100.", "r²SCAN relaxation and single point, in our DFT code, 4 runs (161 atoms): 267 to 751 s each on 8 vCPUs (AMD EPYC, Intel Xeon).", "HSE06 relaxation and single point, in our DFT code, 4 runs (161 atoms): 23 to 33 s each on one H100.", "the whole cell's rough r²SCAN force constants, by finite differences, in our DFT code, 7 runs (161 atoms): 171 to 233 s each on one H100.", "single points in r²SCAN, HSE06, DD-PBE0, HISS, with the search for lower states, in our DFT code, 4 runs (161 atoms): 39 to 105 s each on one H100."]}